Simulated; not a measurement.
{"series": "The size of Sc on a site of Si in crystals with a gap, at the charge 0", "what_changes": "the host", "about": "These values are gathered from the members' own records, and the series may have further members that aren't given here. A pair of members is compared in the methods that have both. The methods disagree on it if two put it in opposite orders, each by more than any stated margin, and it's otherwise too close to tell if one is within that margin. Signs are counted likewise. A percentage is null where the mean size is within the margin. Agreement between methods doesn't show that they're right.", "quantities": [{"quantity": "the relaxation volume, in Å³", "methods_and_checks": ["Plane-wave PAW DFT, from supercells' stresses, with each method on its own lattice. Against measurements, and as a share of their mean size, HSE06 missed the volumes of 12 dopants in Si, Ge, GaAs and diamond by 20% on average, the pressure shifts of 16 levels in Si, Ge, GaAs and InP by 19%, and the traceless dipoles of 6 defects in Si and diamond by 26%, with every clear sign right. Most of those levels' shifts are largely the band's own. No other host was checked, and so no oxide or nitride."], "members": [{"member": "3C-SiC", "HSE06": 9.4, "DD-r²SCAN": 9.5, "r²SCAN": 9.4}, {"member": "4H-SiC", "HSE06": 9.2, "DD-r²SCAN": 9.2, "r²SCAN": 9.3}, {"member": "orthorhombic Si2N2O", "HSE06": 12.4, "DD-r²SCAN": 12.1, "r²SCAN": 13.1}, {"member": "silicon", "HSE06": 12.7, "DD-r²SCAN": 12.9, "r²SCAN": 12.9}, {"member": "α-quartz", "note": "This volume may depend on the supercell."}, {"member": "β-Si3N4", "HSE06": 12.2, "DD-r²SCAN": 12.2, "r²SCAN": 12.2}]}]}